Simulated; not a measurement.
{"material": "TiN", "structure_type": "rock salt", "space_group": "Fm-3m (225)", "method": "Plane-wave PAW DFT in our DFT code, on a perfect, fully ordered crystal. r²SCAN, PBEsol and RPBE each relaxed it at 0 K within its space group, and searched its primitive cell for a lower electronic or magnetic state. Each keeps its own lattice. The main method is r²SCAN, whose lattice and moments any further method takes, with no such search. Spin–orbit coupling is left out unless it's named. The values are thermal means at 295 K over the interpolated bands' Fermi surface, of both spins. ρλ is the resistivity times the mean free path if every state has the same path, and at equal specularity and reflection a lower one usually means that walls and grain boundaries cost less. Its mean is that of the mean conductivity. The ballistic conductance is per area of the named plane. Sheets are counted in the double-zone scheme where the space group sticks bands together. VASP's values are at 0 K, by linear tetrahedra on its own bands. These values have no lab check of their own.", "conventional_cell_by_method": {"r²SCAN": {"a_A": 4.2322}, "PBEsol": {"a_A": 4.2041}, "RPBE": {"a_A": 4.274}}, "primitive_cell_in_r²SCAN": {"vectors_A": [[0.0, 2.1161, 2.1161], [2.1161, 0.0, 2.1161], [2.1161, 2.1161, 0.0]], "fractional_sites": [["Ti", 0.0, 0.0, 0.0], ["N", 0.5, 0.5, 0.5]]}, "by_method": {"r²SCAN": {"rho_lambda_1e-16_ohm_m2": 6.01, "ballistic_conductance_1e15_S_m2": {"(001)": 1.13, "(110)": 1.26, "(111)": 1.32, "mean over all planes": 1.25}, "area_of_both_spins_per_A2": 50.9, "mean_speed_1e5_m_s": 7.59, "states_per_eV_and_atom": 0.407}, "PBEsol": {"rho_lambda_1e-16_ohm_m2": 5.95, "ballistic_conductance_1e15_S_m2": {"(001)": 1.13, "(110)": 1.27, "(111)": 1.33, "mean over all planes": 1.26}, "area_of_both_spins_per_A2": 51.4, "mean_speed_1e5_m_s": 7.62, "states_per_eV_and_atom": 0.4}, "RPBE": {"rho_lambda_1e-16_ohm_m2": 6.13, "ballistic_conductance_1e15_S_m2": {"(001)": 1.1, "(110)": 1.23, "(111)": 1.3, "mean over all planes": 1.22}, "area_of_both_spins_per_A2": 49.9, "mean_speed_1e5_m_s": 7.13, "states_per_eV_and_atom": 0.438}, "r²SCAN with spin–orbit coupling": {"rho_lambda_1e-16_ohm_m2": 6.0, "ballistic_conductance_1e15_S_m2": {"(001)": 1.13, "(110)": 1.26, "(111)": 1.32, "mean over all planes": 1.25}, "area_of_both_spins_per_A2": 50.9, "mean_speed_1e5_m_s": 7.59, "states_per_eV_and_atom": 0.407}, "LAK": {"rho_lambda_1e-16_ohm_m2": 6.0, "ballistic_conductance_1e15_S_m2": {"(001)": 1.13, "(110)": 1.26, "(111)": 1.32, "mean over all planes": 1.25}, "area_of_both_spins_per_A2": 51.0, "mean_speed_1e5_m_s": 7.67, "states_per_eV_and_atom": 0.404}, "TASK": {"rho_lambda_1e-16_ohm_m2": 6.0, "ballistic_conductance_1e15_S_m2": {"(001)": 1.13, "(110)": 1.26, "(111)": 1.32, "mean over all planes": 1.25}, "area_of_both_spins_per_A2": 51.0, "mean_speed_1e5_m_s": 7.88, "states_per_eV_and_atom": 0.393}, "HSE06": {"rho_lambda_1e-16_ohm_m2": 5.97, "ballistic_conductance_1e15_S_m2": {"(001)": 1.14, "(110)": 1.27, "(111)": 1.33, "mean over all planes": 1.26}, "area_of_both_spins_per_A2": 51.2, "mean_speed_1e5_m_s": 9.34, "states_per_eV_and_atom": 0.333}, "r²SCAN in VASP": {"rho_lambda_1e-16_ohm_m2": 6.01, "ballistic_conductance_1e15_S_m2": {"(001)": 1.12, "(110)": 1.26, "(111)": 1.32, "mean over all planes": 1.25}, "area_of_both_spins_per_A2": 50.8, "mean_speed_1e5_m_s": 7.58, "states_per_eV_and_atom": 0.407}}, "mean_rho_lambda": {"range_across_methods_as_percent_of_their_mean": 2.9, "over_copper's_in_the_same_functional": {"r²SCAN": 0.914, "PBEsol": 0.913, "RPBE": 0.885, "r²SCAN with spin–orbit coupling": 0.911, "LAK": 0.91, "TASK": 0.912, "HSE06": 0.907, "r²SCAN in VASP": 0.916}}, "sheets_in_r²SCAN_at_0_K_with_at_least_1_percent_of_the_area": [{"copies": 1, "form": "open", "percent_of_the_area": 89.0, "mean_speed_1e5_m_s": 7.91}, {"copies": 1, "form": "closed, around electrons", "percent_of_the_area": 6.8, "mean_speed_1e5_m_s": 4.99}, {"copies": 1, "form": "closed, around electrons", "percent_of_the_area": 4.4, "mean_speed_1e5_m_s": 4.95}], "percent_of_the_projected_states_within_0.1_eV_of_the_Fermi_level_in_r²SCAN": {"Ti d": 86, "N s": 1, "N p": 13}, "run_times": ["r²SCAN relaxation of the crystal, with a search for lower electronic states, in our DFT code (2 atoms): 21 s on 16 vCPUs (AMD EPYC).", "PBEsol relaxation of the crystal, with a search for lower electronic states, in our DFT code (2 atoms): 11 s on 32 vCPUs (AMD EPYC).", "RPBE relaxation of the crystal, with a search for lower electronic states, in our DFT code (2 atoms): 11 s on 32 vCPUs (AMD EPYC).", "r²SCAN Fermi surface, in our DFT code (2 atoms): 6 s on 16 vCPUs (AMD EPYC).", "PBEsol Fermi surface, in our DFT code (2 atoms): 4 s on 16 vCPUs (AMD EPYC).", "RPBE Fermi surface, in our DFT code (2 atoms): 4 s on 16 vCPUs (AMD EPYC).", "r²SCAN with spin–orbit coupling Fermi surface, in our DFT code (2 atoms): 6 s on 16 vCPUs (AMD EPYC).", "LAK Fermi surface, in our DFT code (2 atoms): 5 s on 16 vCPUs (AMD EPYC).", "TASK Fermi surface, in our DFT code (2 atoms): 5 s on 16 vCPUs (AMD EPYC).", "HSE06 Fermi surface, in our DFT code (2 atoms): 8 s on 16 vCPUs (AMD EPYC)."]}